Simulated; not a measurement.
{"formula": "AgTi4(PO4)6", "space_group": "P-1", "property": "dielectric response", "method": {"name": "PBEsol+U (U = 5 eV on Ag) perturbation theory, at 0 K", "program": "dft", "known_error": "In our tests of PBEsol on magnetic insulators, nearly all with a U, the electronic permittivity was typically 17% above the measured one (17 crystals, whose mean errors ran from 5 to 40%), and the static one typically 15% off, mostly too high, and at worst by about 43% (19, many measured at room temperature), but no tested crystal had a moment on a 4d or 5d metal."}, "notes": ["The remaining notes are on the crystal's structure and ground state.", "r²SCAN can choose the wrong magnetic order, or give one to a crystal that really has none."], "caution": "The crystal's structure or ground state is in some doubt; see the notes after the results.", "values": {"static_permittivity": null, "electronic_permittivity": null, "ionic_permittivity": null, "refractive_index": null, "principal_refractive_indices": null, "birefringence": null, "reflectance_below_the_gap": null, "electronic_polarisability_Å3_per_formula_unit": null, "static_permittivity_tensor": null, "electronic_permittivity_tensor": null, "born_charges_e": null, "infrared_active_frequencies_cm-1": null, "permittivity_that_each_adds": null, "other_optical_frequencies_cm-1": null, "highest_polar_longitudinal_frequency_cm-1": null}, "structure": {"cell": {"a": 8.446, "b": 8.483, "c": 8.655, "alpha": 89.54, "beta": 61.2, "gamma": 60.25}, "sites": [["Ag", "1a", 0, 0, 0], ["Ti", "2i", 0.2789, 0.3641, 0.0812], ["Ti", "2i", 0.2954, 0.8526, 0.5582], ["P", "2i", 0.2189, 0.5341, 0.7525], ["P", "2i", 0.2191, 0.7535, 0.2336], ["P", "2i", 0.4932, 0.969, 0.7554], ["O", "2i", 0.0108, 0.914, 0.2444], ["O", "2i", 0.0247, 0.5317, 0.7894], ["O", "2i", 0.1827, 0.7237, 0.721], ["O", "2i", 0.2074, 0.8168, 0.4069], ["O", "2i", 0.2242, 0.5715, 0.2345], ["O", "2i", 0.2499, 0.5148, 0.9122], ["O", "2i", 0.3359, 0.1962, 0.2228], ["O", "2i", 0.3428, 0.9156, 0.7528], ["O", "2i", 0.3469, 0.1541, 0.9102], ["O", "2i", 0.3792, 0.0079, 0.4326], ["O", "2i", 0.4108, 0.7325, 0.0594], ["O", "2i", 0.4244, 0.3687, 0.576]], "relaxed_in": "r²SCAN", "starting_structure": "a guess, made by putting other elements into another crystal's structure, and relaxing or resizing it with learned potentials"}, "ground_state": {"method": "r²SCAN", "program": "dft", "energy_above_hull_meV_per_atom": 12, "magnetic_order": "ferromagnetic", "kind_of_order_is_decided_in_this_method": false}, "notes_on_the_results": {"notes": ["No permittivity is given. In r²SCAN the gap is under 0.3 eV, so the crystal was relaxed again in PBEsol+U, with a U of 5 eV on Ag. These results are for that crystal, and the structure that is given is the one from which it began. The new cell is 3.4% larger, with the space group R-3. Any axes, sites and symmetries in these results are that group's. In PBEsol+U the crystal has no gap, so it screens a steady field completely.", "The remaining notes are on the crystal's structure and ground state.", "The crystal's relaxation began in space group R-3 with 35 atoms in the primitive cell, and didn't keep that symmetry.", "Without a U, the gap in r²SCAN of a compound with moments on an open d shell can be several times too narrow."]}, "run_times": {"this_property": ["r²SCAN+U single point, 3 runs (35 atoms, spin-polarised): from 10 s (3×3×3 k-mesh) to 2.6 min (192 k-points) on 16 vCPUs, summing to 4.0 min.", "r²SCAN+U relaxation (35 atoms, 48 k-points, spin-polarised, 6 steps): 1.8 min on 16 vCPUs (Intel Xeon).", "PBEsol+U single point, 2 runs (35 atoms, 3×3×3 k-mesh, spin-polarised): 15 to 16 s each on 16 vCPUs (Intel Xeon).", "PBEsol+U search for the lowest filling of the orbitals (35 atoms, 8 k-points, spin-polarised, light settings): 40 s on 4 vCPUs (Intel Xeon).", "PBEsol+U relaxation, 4 runs (35 atoms): from 28 s (6×6×6 k-mesh, 2 steps) to 2.5 min (108 k-points, spin-polarised, 9 steps) on 16 vCPUs, summing to 6.3 min.", "PBEsol+U single point with band energies (35 atoms, 6×6×6 k-mesh, bands at 260 k-points): 2.7 min on 16 vCPUs (Intel Xeon).", "Together these used 4.2 vCPU-hours."]}}